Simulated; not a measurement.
{"series": "Pairs of N on a site of O with a defect on a site of Zn in crystalline InGaZnO4 with Ga and Zn ordered, at the charge +1", "what_changes": "the partner", "about": "These values are gathered from the members' own records, and the series may have further members that aren't given here. A pair of members is compared in the methods that have both. The methods disagree on it if two put it in opposite orders, each by more than any stated margin, and it's otherwise too close to tell if one is within that margin. Signs are counted likewise. A percentage is null where the mean size is within the margin. Agreement between methods doesn't show that they're right.", "quantities": [{"quantity": "the relaxation volume with the Fermi level tied to the conduction band's edge, in Å³", "methods_and_checks": ["Plane-wave PAW DFT, from supercells' stresses, with each method on its own lattice. Against measurements, and as a share of their mean size, HSE06 missed the volumes of 12 dopants in Si, Ge, GaAs and diamond by 20% on average, the pressure shifts of 16 levels in Si, Ge, GaAs and InP by 19%, and the traceless dipoles of 6 defects in Si and diamond by 26%, with every clear sign right. Most of those levels' shifts are largely the band's own. No other host was checked, and so no oxide or nitride."], "members": [{"member": "Al on a site of Zn", "HSE06": 3.1, "DD-r²SCAN": 3.3, "r²SCAN": 2.7}, {"member": "Ga on a site of Zn", "HSE06": 6.6, "DD-r²SCAN": 6.4, "r²SCAN": 5.8}], "agreement": {"margin": 0.7, "all methods": {"on_each_member's_sign": {"agree": 2, "disagree": 0}, "on_each_pair's_order": {"agree": 1, "disagree": 0}}, "DD-r²SCAN against HSE06": {"on_each_member's_sign": {"agree": 2, "disagree": 0}, "on_each_pair's_order": {"agree": 1, "disagree": 0}, "mean_difference": 0.0, "mean_absolute_difference_as_percent_of_the_mean_size": 4.1, "mean_absolute_difference_in_changes_between_members_as_percent_of_their_mean_size": 11.4}, "r²SCAN against HSE06": {"on_each_member's_sign": {"agree": 2, "disagree": 0}, "on_each_pair's_order": {"agree": 1, "disagree": 0}, "mean_difference": -0.6, "mean_absolute_difference_as_percent_of_the_mean_size": 12.4, "mean_absolute_difference_in_changes_between_members_as_percent_of_their_mean_size": 11.4}}}]}